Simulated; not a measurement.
{"material": "Fm-3m ScSe(100) on P4/nmm BiOI(001)", "family": "metals on semiconductors and insulators", "design": {"substrate": "BiOI", "film": "ScSe", "fit": 1}, "method": "One abrupt interface between two stoichiometric slabs in vacuum, at 0 K, with the film strained to the substrate. Indices are on the axes of each space group's standard setting. Each crystal was relaxed beforehand in r²SCAN+rVV10 in VASP. The learned potential PET-MAD ranked its faces and endings, and with D3 chose the arrangement, and but for magnetic metals and some other magnets set the film's thinning and inner displacements and each slab's far face, which DFT holds as they are. r²SCAN+rVV10 in our DFT code (PAW, 480 eV, dipole correction) relaxed up to 6 Å on each side of the interface, and the same atoms of each slab alone, for up to three pairs of endings. The values are those of the pair with the highest work of separation less the cost of its two cuts, which is the potential's less what the bare slabs gain in DFT. Band edges are those of the unstrained bulk crystals in HSE06, plus any spin–orbit shift, lined up by the atoms' potentials in each slab's middle, and followed to the interface along any field there. The spin–orbit shifts of BiOI are HSE06's own, on that build. They're how far the whole zone's edges move, against the mean potential, when the coupling is turned on.", "check_against_measurements": {"summary": "The barriers were compared with published measurements on 249 pairs, whatever face was measured and with a pair's two barriers related by its measured gap, and were 0.45 eV off for electrons and 0.53 for holes (root mean square), with the largest misses on wide gaps. Their differences between two substrates under one metal beat predicting none, though for electrons only narrowly without the gaps of over 5 eV, but those between two metals on one substrate didn't: they were 0.44 eV off against 0.38, though 70% of those measured at 0.2 eV or more had the right sign. The works were compared with those of 62 pairs, mostly from liquid drops on ceramics or glass and then raised by 28% (the median by which the solid metals' calculated surface energies exceed their liquids' measured surface tensions), and were 0.76 J/m² too high on average, most of all on nitrides, SiC and diamond, and their differences were worse than predicting none (1.04 against 0.54 J/m²). The dipole is unchecked. Where two metals' barriers were calculated to differ by 0.65 eV or more, the measured difference was typically a third of that, so a ranking of metals is the calculation's, and may not hold in real contacts. The 25 electron barriers that were calculated at 0.6 eV or less, with 1.5 eV or more for holes, were 0.5 eV too low on average. About a fifth of the library was added after this comparison: most of its magnets, ordered alloys and semimetals, every crystal of over 24 atoms, and those with Pr, Nd or a noble gas. Eleven electron barriers with those metals, seven of them Cr's, were then 0.77 eV off, or 0.43 without Cr on BN, which was 2.2 eV too low. Three more were stopped unfinished.", "properties": {"electron barrier": {"bar": "missed, with an error in a change of substrate of 0.63 eV, against a bar of 0.40 and 1.31 for predicting no change", "least_change_taken_as_resolved": "0.65 eV"}, "hole barrier": {"bar": "missed, with an error in a change of substrate of 0.80 eV, against a bar of 0.40 and 1.71 for predicting no change", "least_change_taken_as_resolved": "0.8 eV"}}, "failed": {"a barrier's change between two metals on one substrate": "an error of 0.44 eV, against a bar of 0.40 and 0.38 for predicting no change", "work of separation": "an error in a change of 1.04 J/m², against a bar of 0.45 and 0.54 for predicting no change"}}, "known_limit": "Against measurements of liquid metals on crystals with a gap, this method's works of separation did worse than predicting no change. They are those of ideal, clean faces, and can be many times the measured ones, above all on diamond, SiC and nitrides.", "warnings": ["Nothing tests how far the two crystals would react in time, or whether this interface could be grown. Other faces, endings or oxygen contents can give very different values."], "caution": "Some of these results are doubtful; see the notes after them.", "substrate": {"formula": "BiOI", "space_group": "P4/nmm", "lattice_lengths_A": [3.995, 3.995, 9.234], "face": "(001)", "cells_in_the_ending": 1, "outer_planes_before_relaxing": "I, Bi at 1.8 Å", "on_the_relaxed_bare_face": "each element's outermost atom lies at a depth of 0.0 Å for I, 1.9 Å for Bi and 3.1 Å for O", "hse06_gap_eV": 1.89, "r2scan_rvv10_gap_without_spin_orbit_coupling_eV": 1.91, "spin_orbit_coupling_included": true, "bare_ionisation_energy_eV": 6.88, "bare_electron_affinity_eV": 4.99}, "film": {"formula": "ScSe", "space_group": "Fm-3m", "lattice_lengths_A": [5.454, 5.454, 5.454], "face": "(100)", "cells_in_the_ending": 1, "outer_planes_before_relaxing": "ScSe, ScSe at 2.7 Å", "on_the_relaxed_bare_face": "each element's outermost atom lies at a depth of 0.0 Å for Se and 0.4 Å for Sc", "note": "The lattice lengths are the unstrained crystal's, and the bare levels the strained film's.", "bare_work_function_eV": 2.9}, "fit": "1 cell of ScSe(100) on 1 of BiOI(001), with [01-1] along [100], in 16.0 Å² and 22 atoms; the film is strained by +3.6% and +3.6% in the plane and −0.9% along its normal", "values": {"electron_barrier_eV": null, "hole_barrier_eV": null, "work_of_separation_J_per_m2": 0.77, "shortest_distance_across_A": 2.99, "interface_dipole_eV": null}, "standard_errors": {"electron_barrier_eV": null, "hole_barrier_eV": null, "interface_dipole_eV": null}, "definitions": {"electron_barrier_eV": "The substrate's conduction edge less the Fermi level.", "hole_barrier_eV": "The Fermi level less the substrate's valence edge.", "work_of_separation_J_per_m2": "The energy to part the interface into two relaxed slabs, with the film still strained.", "shortest_distance_across_A": "The shortest distance between an atom of the substrate and one of the film.", "interface_dipole_eV": "How far joining raises the film's levels against the substrate's, from where a common vacuum level puts them.", "standard_errors": "Rough allowances for tied endings, a field in a slab, charge in r²SCAN's bands or a semimetal's gap on the k-mesh. They aren't statistical, and leave out the method's own error."}, "search": ["the learned potential PET-MAD, with D3's dispersion, relaxed 32 placings, and has a work of separation of 0.98 J/m² for this one", "BiOI ends, before relaxing and in one cell of its face, in I, Bi at 1.8 Å", "ScSe ends, before relaxing and in one cell of its face, in ScSe, ScSe at 2.7 Å"], "other_endings": [], "bonding": "shortest distance across 2.99 Å (Sc–I, the film's atom first); contacts within 1.17 times their covalent radii and 0.7 Å of both atoms' shortest: Sc–I 6.3 per nm² at 2.99 Å", "structure": {"cell_A": [[3.995, 0.0, 0.0], [0.0, 3.995, 0.0], [0.0, 0.0, 43.2]], "symbols": "I Bi O O Bi I I Bi O O Bi I Sc Se Sc Se Sc Se Sc Se Sc Se", "substrate_atoms": 12, "positions_from_the_learned_potential_A": [[2.0, 0.0, 6.95], [3.99, 1.99, 8.81], [3.99, 3.99, 10.02], [2.0, 2.0, 10.02], [2.0, 0.0, 11.24], [0.0, 2.0, 13.09], [2.0, 0.0, 16.19], [0.0, 2.0, 18.03], [0.0, 3.99, 19.3], [2.0, 2.0, 19.3], [2.0, 0.0, 20.44], [0.0, 2.0, 22.46], [0.01, 2.01, 35.94], [2.01, 0.01, 36.25], [2.01, 0.01, 33.5], [0.01, 2.01, 33.39], [0.01, 2.01, 30.76], [2.01, 0.02, 30.76], [2.01, 0.0, 28.04], [0.01, 2.0, 28.08], [0.01, 2.0, 25.47], [2.0, 0.0, 25.34]], "relaxed_positions_A": [[2.0, 0.0, 6.95], [3.99, 1.99, 8.81], [3.99, 3.99, 10.02], [2.0, 2.0, 10.02], [2.0, 0.0, 11.24], [0.0, 2.0, 13.09], [2.0, 0.0, 16.19], [0.0, 2.0, 18.03], [-0.0, 4.0, 19.3], [2.0, 2.0, 19.3], [2.0, -0.0, 20.47], [0.0, 2.0, 22.44], [0.01, 1.99, 35.92], [2.01, -0.0, 36.23], [2.01, -0.0, 33.48], [0.01, 2.0, 33.37], [0.01, 2.0, 30.74], [2.0, 0.0, 30.74], [2.0, 0.0, 28.01], [0.01, 2.0, 28.06], [0.0, 2.0, 25.43], [2.0, 0.0, 25.3]], "largest_force_eV_per_A": 0.01}, "notes_on_the_results": {"warnings": ["The Fermi level has reached r²SCAN's own conduction band, whose carriers hold it back, so the barriers are less sure. The edges are read just behind the relaxed atoms.", "The comparison with measurements had no search of the whole zone, and took every spin–orbit shift from r²SCAN, so it doesn't test how the edges of BiOI are found here."], "why_null": "Values of electron_barrier_eV, hole_barrier_eV and interface_dipole_eV that aren't known to be sound are left out."}, "run_times": ["structure search with the learned potential PET-MAD and D3 (22 atoms): 70 s on 16 vCPUs (AMD EPYC).", "r²SCAN+rVV10 potentials and edges of a bulk crystal in our DFT code (6 atoms): 7 s on 16 vCPUs (AMD EPYC).", "HSE06 band edges of a bulk crystal in our DFT code (6 atoms): 9 s on 16 vCPUs (Intel Xeon).", "r²SCAN+rVV10 relaxation of a slab in our DFT code, 3 runs (10 to 22 atoms): 10 to 31 s each on 16 vCPUs (AMD EPYC).", "r²SCAN+rVV10 single point of a slab in our DFT code, 3 runs (10 to 22 atoms): 9 to 26 s each on 16 vCPUs (AMD EPYC).", "HSE06 band edges of BiOI, at listed points and over the zone, in our DFT code (6 atoms): 17 s on 16 vCPUs (Intel Xeon).", "HSE06 band edges of BiOI over the zone, without and with spin–orbit coupling, each started from r²SCAN, in our DFT code (6 atoms): 41 s on 16 vCPUs (Intel Xeon)."]}